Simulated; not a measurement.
{"subject": "Diffusion of N as an interstitial along the coincidence interface of C54 TiSi2(001) with Ti-terminated TiN(111)", "series": ["Interstitials diffusing along the coincidence interface of C54 TiSi2(001) with Ti-terminated TiN(111), in which the moving element changes", "Diffusion of N as an interstitial along interfaces of TiSi2 (C54), in which the liner or cap changes"], "method": "Plane-wave PAW r²SCAN, at a cutoff of 510 eV, with no spin–orbit coupling, zero-point energy, tunnelling or entropy. The periodic cell has 259 sites and one defect, 12.6 Å from its images. Its size is fixed, as are the atoms at its second interface, 13.0 Å away through the TiSi2 and 9.7 Å on the other side. The perfect crystal's cell has 96 sites, and meshes that are about as dense. A learned potential proposed the defect's forms and the hops between them, some of several atoms at once, from 4.5 Å into the TiSi2, where heights are negative, to 1.0 Å beyond the interface. The guest wasn't tried on the sites of the TiN or inside that, where it may lie lower. An optimiser of ours then relaxed on r²SCAN's forces the forms that might be lowest, and the forms and saddles of the lowest routes, aiming at 0.03 eV/Å, on 4 k-points and with a Gaussian smearing of 0.25 eV. Those runs had no spin. For some lesser hop it found only a path that stays under the route's top, and no saddle. Hops in which atoms pass from site to site in a ring round the cell, or that take an antisite about half its width from the rest of the defect, were left out. Each relaxed hop was traced from end to end, in steps that move no atom by more than about 1 Å, so a short one may have no points but its ends and its top. No frequencies were calculated. Each energy is a single point on 19 k-points, with a search for lower electronic states, extrapolated from a smearing of 0.15 eV. There the program solves a few k-points and interpolates to the rest, and the search's trials take a coarser mesh. The other methods are such single points on r²SCAN's deciding structures, on 19 k-points, scaled to their own volume of TiSi2: PBEsol (480 eV, lengths × 0.996) and RPBE (480 eV, lengths × 1.0114). Lengths, charges and moments are r²SCAN's. A route is a chain of hops that carries N on without end, at least partly along the named direction, and its migration barrier is its highest point over that defect's lowest form. Each migration barrier counts from the lowest state in its own cell, so where the interface binds the mover it can have a higher one than the crystal and still carry more.", "known_errors": "In random cases without a gap, a second search, twice as hard and on another potential, changed the easiest direction's value by 0.03 eV on average (2% of the mean value), and by over 0.1 eV in 4 of 32, and the other direction's by 0.02 eV on average (1% of the mean value), and by over 0.1 eV in 3 of 32. In tests, mostly of metals' grain boundaries, a new search in a cell of about twice the area changed the easiest direction's value by 0.15 eV on average (8% of the mean value), and by over 0.1 eV in 7 of 12, and the other direction's by 0.13 eV on average (6% of the mean value), and by over 0.1 eV in 3 of 11. One ordered boundary or interface at 0 K isn't a real one, which is more disordered and has many routes.", "lab_check": "This sort missed its lab check, of activation energies along wires' interfaces. Differences between liners or caps were off by 0.39 eV, or 128% of their measured size. Real liners and caps are often amorphous, and ours are crystals.", "clean_interface": {"method": "r²SCAN", "surface_cells_of_wire_and_partner": [7, 19], "angle_between_their_shortest_lattice_vectors_deg": 4.2, "wire_strain_percent": 0, "partner_principal_strains_percent": [-3.1, -3.6], "wire_thickness_A": 13.0, "partner_thickness_A": 9.7, "wire_atoms_in_a_full_layer": 21, "wire_atoms_added_at_the_interface": 0, "wires_outer_layers": [{"atoms": 21, "spacing_from_the_partners_first_layer_A": 2.31}], "pairs_across_the_interface": {"Si-N": {"shortest_A": 3.43}, "Si-Ti": {"shortest_A": 2.47, "within_3.25_A": {"pairs_per_nm2": 26.2, "mean_A": 2.76}}, "Ti-N": {"shortest_A": 3.65}, "Ti-Ti": {"shortest_A": 2.58, "within_3.84_A": {"pairs_per_nm2": 21.8, "mean_A": 3.21}}}, "work_of_separation_J_m2": 3.96, "work_of_parting_one_layer_within_the_wire_J_m2": 2.94, "doubts": ["Some of these results are doubtful; see the notes after them."], "found_by": "learned potentials' searches over translations and the number of the wire's formula units, with the lowest forms relaxed in r²SCAN. The orientation and termination were chosen, and the interface was kept sharp.", "notes_on_the_results": {"doubts": ["It has an electronic state 0.27 eV a cell below the one in which it was relaxed."]}}, "doubts": ["Some of these results are doubtful; see the notes after them."], "in_the_perfect_crystal": [{"defect": "N as an interstitial", "searched": {"PET-MAD": {"starts": 41, "forms": 6, "paths": 241}, "r²SCAN": {"forms": 4, "paths": 4, "further_tops_looked_at": 47}}, "forms": [{"form": "A", "N": {"neighbours_A": {"Si": [1.74, 1.74], "Ti": [1.88]}, "next_atom_beyond_those_A": 2.3, "Voronoi_volume_A3": 9.1, "Bader_charge_e": -2.22}, "over_the_lowest_form_eV": {"r²SCAN": 0.0}}, {"form": "B", "N": {"neighbours_A": {"Si": [1.81, 1.84, 1.91], "Ti": [1.89]}, "next_atom_beyond_those_A": 2.32, "Voronoi_volume_A3": 8.7, "Bader_charge_e": -2.31}, "over_the_lowest_form_eV": {"r²SCAN": 0.62}}, {"form": "C", "N": {"neighbours_A": {"Si": [1.76, 1.84], "Ti": [1.87, 2.02]}, "next_atom_beyond_those_A": 2.55, "Voronoi_volume_A3": 9.0, "Bader_charge_e": -2.11}, "over_the_lowest_form_eV": {"r²SCAN": 0.73}}], "main_hops": [{"hop": 1, "between_forms": ["B", "C"], "atoms_that_move_A": [["N", 0.44]], "N_at_the_top": {"neighbours_A": {"Si": [1.76, 1.84], "Ti": [1.87, 2.02]}, "next_atom_beyond_those_A": 2.55, "Voronoi_volume_A3": 9.0, "Bader_charge_e": -2.11}, "top": "Its higher end, as no barrier was found between the two.", "top_over_its_two_ends_eV": {"r²SCAN": [0.11, 0.0]}, "top_over_the_lowest_form_eV": {"r²SCAN": 0.73}}, {"hop": 2, "between_forms": ["B", "B"], "atoms_that_move_A": [["N", 2.49]], "N_at_the_top": {"neighbours_A": {"Si": [1.69, 1.71]}, "next_atom_beyond_those_A": 2.15, "Voronoi_volume_A3": 9.5, "Bader_charge_e": -2.22}, "top_over_its_two_ends_eV": {"r²SCAN": [0.28, 0.28]}, "top_over_the_lowest_form_eV": {"r²SCAN": 0.91}}, {"hop": 3, "between_forms": ["B", "C"], "atoms_that_move_A": [["N", 1.72]], "N_at_the_top": {"neighbours_A": {"Si": [1.71, 1.96], "Ti": [1.84]}, "next_atom_beyond_those_A": 2.33, "Voronoi_volume_A3": 9.3, "Bader_charge_e": -2.02}, "top_over_its_two_ends_eV": {"r²SCAN": [0.31, 0.2]}, "top_over_the_lowest_form_eV": {"r²SCAN": 0.93}}], "lowest_route_in_any_direction": {"hops_in_a_repeat": 6, "repeat_A": 5.92, "highest_hop": 3, "migration_barrier_eV": {"r²SCAN": 0.93, "PBEsol": 0.81, "RPBE": 0.82}}}], "at_the_interface": [{"defect": "N as an interstitial", "searched": {"PET-MAD": {"starts": 224, "forms": 117, "paths": 532}, "r²SCAN": {"forms": 12, "paths": 9, "further_tops_looked_at": 16}}, "forms": [{"form": "A", "N": {"height_A": -0.07, "neighbours_A": {"Si": [1.85], "Ti": [1.93, 2.02, 2.06, 2.09]}, "next_atom_beyond_those_A": 2.89, "Voronoi_volume_A3": 9.4, "moment_muB": 0.0}, "over_the_lowest_form_eV": {"r²SCAN": 0.0}}, {"form": "B", "N": {"height_A": -0.04, "neighbours_A": {"Si": [1.83], "Ti": [1.99, 1.99, 2.04, 2.1]}, "next_atom_beyond_those_A": 2.71, "Voronoi_volume_A3": 9.2, "moment_muB": 0.0}, "over_the_lowest_form_eV": {"r²SCAN": 0.33}}, {"form": "C", "N": {"height_A": -0.08, "neighbours_A": {"Si": [1.83], "Ti": [1.97, 2.04, 2.06, 2.16]}, "next_atom_beyond_those_A": 2.61, "Voronoi_volume_A3": 9.5, "moment_muB": -0.0}, "over_the_lowest_form_eV": {"r²SCAN": 0.4}}, {"form": "D", "N": {"height_A": -0.09, "neighbours_A": {"Si": [1.76], "Ti": [2.03, 2.03, 2.08, 2.11]}, "next_atom_beyond_those_A": 2.86, "Voronoi_volume_A3": 9.7, "moment_muB": 0.0}, "atoms_between_sites": ["N", "Si"], "host_atoms_well_off_their_sites": 1, "over_the_lowest_form_eV": {"r²SCAN": 0.42}}, {"form": "E", "N": {"height_A": -0.1, "neighbours_A": {"Si": [1.74], "Ti": [2.02, 2.04, 2.08, 2.11]}, "next_atom_beyond_those_A": 2.54, "Voronoi_volume_A3": 9.6, "moment_muB": 0.0}, "atoms_between_sites": ["N", "Si"], "over_the_lowest_form_eV": {"r²SCAN": 0.71}}, {"form": "F", "N": {"height_A": -0.1, "neighbours_A": {"Si": [1.73], "Ti": [1.94, 2.11, 2.19, 2.31]}, "next_atom_beyond_those_A": 2.76, "Voronoi_volume_A3": 10.1, "moment_muB": 0.0}, "atoms_between_sites": ["N", "Si"], "over_the_lowest_form_eV": {"r²SCAN": 0.78}}, {"form": "G", "N": {"height_A": -1.15, "neighbours_A": {"Si": [1.79, 1.9], "Ti": [1.93, 2.21, 2.23]}, "next_atom_beyond_those_A": 2.86, "Voronoi_volume_A3": 9.6, "moment_muB": 0.01}, "over_the_lowest_form_eV": {"r²SCAN": 1.69}}], "main_hops": [{"hop": 1, "between_forms": ["E", "C"], "atoms_that_move_A": [["N", 1.85]], "N_at_the_top": {"height_A": -0.3, "neighbours_A": {"Si": [1.77, 2.01], "Ti": [1.99, 2.2, 2.21]}, "next_atom_beyond_those_A": 2.75, "Voronoi_volume_A3": 9.6, "moment_muB": -0.01}, "top_over_its_two_ends_eV": {"r²SCAN": [0.54, 0.85]}, "top_over_the_lowest_form_eV": {"r²SCAN": 1.25}}, {"hop": 2, "between_forms": ["F", "C"], "atoms_that_move_A": [["N", 2.63]], "N_at_the_top": {"height_A": -0.31, "neighbours_A": {"Si": [1.81, 2.03], "Ti": [1.98, 2.06]}, "next_atom_beyond_those_A": 2.31, "Voronoi_volume_A3": 9.5, "moment_muB": 0.0}, "top": "A saddle that converged only to 0.22 eV/Å.", "top_over_its_two_ends_eV": {"r²SCAN": [0.67, 1.05]}, "top_over_the_lowest_form_eV": {"r²SCAN": 1.45}}, {"hop": 3, "between_forms": ["B", "G"], "atoms_that_move_A": [["N", 1.6]], "N_at_the_top": {"height_A": -1.01, "neighbours_A": {"Si": [1.83, 1.89], "Ti": [1.93, 2.22, 2.35]}, "next_atom_beyond_those_A": 3.01, "Voronoi_volume_A3": 10.1, "moment_muB": -0.0}, "top_over_its_two_ends_eV": {"r²SCAN": [1.4, 0.05]}, "top_over_the_lowest_form_eV": {"r²SCAN": 1.73}}, {"hop": 4, "between_forms": ["G", "D"], "atoms_that_move_A": [["N", 2.24]], "N_at_the_top": {"height_A": -0.82, "neighbours_A": {"Si": [1.79, 1.81], "Ti": [1.9, 2.06]}, "next_atom_beyond_those_A": 2.83, "Voronoi_volume_A3": 9.8, "moment_muB": -0.0}, "top_over_its_two_ends_eV": {"r²SCAN": [0.23, 1.5]}, "top_over_the_lowest_form_eV": {"r²SCAN": 1.92}}], "lowest_route_along_[110]": {"hops_in_a_repeat": 10, "repeat_A": {"[110]": 2.32, "the normal to [110]": 12.4}, "highest_hop": 4, "migration_barrier_eV": {"r²SCAN": 1.92, "PBEsol": 1.86, "RPBE": 1.73}}, "lowest_route_along_the_normal_to_[110]": {"hops_in_a_repeat": 10, "repeat_A": {"[110]": 2.32, "the normal to [110]": 12.4}, "highest_hop": 4, "migration_barrier_eV": {"r²SCAN": 1.92, "PBEsol": 1.86, "RPBE": 1.73}}}], "result": {"in the perfect crystal": {"migration_barrier_eV": {"r²SCAN": 0.93, "PBEsol": 0.81, "RPBE": 0.82}}, "along [110]": {"migration_barrier_eV": {"r²SCAN": 1.92, "PBEsol": 1.86, "RPBE": 1.73}}, "along the normal to [110]": {"migration_barrier_eV": {"r²SCAN": 1.92, "PBEsol": 1.86, "RPBE": 1.73}}, "segregation_energy_eV_negative_if_bound": {"r²SCAN": -2.38, "PBEsol": -2.45, "RPBE": -2.26}, "easiest_top_over_the_lowest_state_in_the_perfect_crystal_eV": {"r²SCAN": -0.46, "PBEsol": -0.58, "RPBE": -0.53}, "easiest_direction_less_the_perfect_crystal_eV": {"r²SCAN": 0.99, "PBEsol": 1.05, "RPBE": 0.91}, "agreement": "The methods agree on the sign. In r²SCAN, PBEsol and RPBE the migration barrier is higher along the interface. They span 0.14 eV, or 13% of the largest.", "with_the_segregation_energy_counted": {"about": "That difference plus the segregation energy is the change in the activation energy of the flux that this defect carries, while it's dilute and in equilibrium with the perfect crystal. A strongly bound one soon fills its sites, and then gains less. Another defect may carry more.", "easiest_direction_less_the_perfect_crystal_eV": {"r²SCAN": -1.39, "PBEsol": -1.4, "RPBE": -1.35}, "agreement": "The methods agree on the sign. In r²SCAN, PBEsol and RPBE that flux has a lower activation energy along the interface. They span 0.05 eV, or 4% of the largest."}, "log10_rates": {"about": "The common logarithm of (kT/h) exp(−E/kT), per second, with that migration barrier as E. The prefactor is assumed, and entropies and correlation are left out, so it may be off by a few powers of ten. It's for a defect that is already there.", "at_100_C": {"easiest direction": {"r²SCAN": -13.0, "PBEsol": -12.2, "RPBE": -10.5, "spread": 2.5}, "perfect crystal": {"r²SCAN": 0.3, "PBEsol": 2.0, "RPBE": 1.8, "spread": 1.7}}, "at_400_C": {"easiest direction": {"r²SCAN": -1.2, "PBEsol": -0.8, "RPBE": 0.2, "spread": 1.4}, "perfect crystal": {"r²SCAN": 6.2, "PBEsol": 7.1, "RPBE": 7.0, "spread": 0.9}}}}, "structures": {"of": "N as an interstitial, at the interface, relaxed in r²SCAN", "cell_A": [[11.873, 4.1324, 0.0], [2.3153, 12.3972, 0.0], [-0.4881, -0.3071, 22.7451]], "interface_at_z_A": 11.37, "symbols": "Ti Si Si Ti Si Si Ti Si Si Ti Si Si Ti Si Si Ti Si Si Ti Si Si N N N N N N N N N N N N N N N N N N N Ti Ti Ti Ti Ti Ti Ti Ti Ti Ti Ti Ti Ti Ti Ti Ti Ti Ti Ti Ti Si Si Ti Si Si Ti Si Si Ti Si Si Ti Si Si Ti Si Si Ti Si Si Ti Si Si Ti Si Si Ti Si Si Ti Si Si Ti Si Si Ti Si Si Ti Si Si Ti Si Si Ti Si Si Ti Si Si Ti Si Si Ti Si Si Ti Si Si Ti Si Si Ti Si Si Ti Si Si Ti Si Si Ti Si Si Ti Si Si Ti Si Si Ti Si Si Ti Si Si Ti Si Si Ti Si Si Ti Si Si Ti Si Si Ti Si Si Ti Si Si Ti Ti Ti Ti Ti Ti Ti Ti Ti Ti Ti Ti Ti Ti Ti Ti Ti Ti Ti N N N N N N N N N N N N N N N N N N N Ti Ti Ti Ti Ti Ti Ti Ti Ti Ti Ti Ti Ti Ti Ti Ti Ti Ti Ti N N N N N N N N N N N N N N N N N N N Ti Ti Ti Ti Ti Ti Ti Ti Ti Ti Ti Ti Ti Ti Ti Ti Ti Ti Ti N", "lowest_form_A": [[10.78, 3.99, 22.34], [1.66, 9.38, 22.08], [3.86, 11.01, 22.12], [1.28, 3.96, 22.32], [1.2, 1.2, 22.13], [3.49, 2.71, 22.09], [6.07, 3.89, 22.26], [8.49, 13.6, 22.07], [10.8, 15.09, 22.11], [3.9, 8.21, 22.34], [3.76, 5.58, 22.23], [6.18, 6.66, 22.09], [8.49, 8.15, 22.32], [8.52, 5.52, 22.1], [10.83, 6.71, 22.5], [6.21, 12.27, 22.3], [6.18, 9.6, 22.48], [8.54, 10.79, 22.1], [10.92, 12.4, 22.26], [10.83, 9.56, 22.09], [1.32, 6.6, 22.24], [5.99, 2.88, 18.67], [3.14, 3.07, 18.7], [6.67, 12.86, 18.7], [7.94, 10.29, 18.73], [1.49, 0.72, 18.71], [5.06, 10.46, 18.77], [6.32, 7.89, 18.76], [10.49, 5.06, 18.76], [2.17, 10.71, 18.74], [3.45, 8.09, 18.72], [4.68, 5.48, 18.72], [11.15, 15.07, 18.68], [12.44, 12.46, 18.71], [1.85, 5.72, 18.75], [9.55, 12.66, 18.68], [10.83, 10.04, 18.68], [12.1, 7.46, 18.77], [9.22, 7.67, 18.74], [7.62, 5.27, 18.7], [6.11, 4.57, 19.76], [3.23, 4.67, 19.95], [4.56, 2.11, 19.88], [8.08, 11.99, 19.93], [1.66, 2.39, 19.91], [5.14, 12.14, 19.87], [6.49, 9.55, 20.03], [10.57, 6.72, 20.02], [0.03, -0.02, 19.91], [3.5, 9.74, 19.92], [4.81, 7.1, 19.93], [8.97, 4.28, 19.94], [12.47, 14.15, 19.89], [1.94, 7.45, 19.95], [9.67, 14.33, 19.91], [10.93, 11.7, 19.77], [12.23, 9.16, 19.92], [9.32, 9.36, 19.87], [7.72, 6.92, 19.89], [12.57, 14.67, 1.53], [3.05, 9.12, 1.63], [3.08, 11.91, 1.62], [0.72, 2.25, 1.72], [5.36, 13.29, 1.6], [3.09, 3.69, 1.62], [5.44, 2.27, 1.52], [10.13, 13.28, 1.58], [7.88, 3.67, 1.58], [3.06, 6.4, 1.68], [5.38, 5.02, 1.6], [5.5, 7.79, 1.7], [7.82, 6.4, 1.62], [10.15, 5.05, 1.69], [10.19, 7.79, 1.72], [5.41, 10.56, 1.7], [7.82, 9.13, 1.71], [7.86, 11.88, 1.64], [10.2, 10.53, 1.6], [12.52, 9.14, 1.68], [12.62, 11.93, 1.59], [3.06, 10.54, 3.78], [3.12, 7.8, 3.78], [5.43, 9.15, 3.8], [3.09, 2.28, 3.75], [5.48, 11.96, 3.79], [7.76, 13.3, 3.72], [10.18, 14.68, 3.74], [10.25, 11.96, 3.73], [12.52, 13.3, 3.73], [5.47, 6.38, 3.78], [5.52, 3.65, 3.72], [7.8, 4.99, 3.78], [10.22, 6.4, 3.83], [10.27, 3.66, 3.76], [0.68, 0.85, 3.82], [7.84, 10.54, 3.79], [7.88, 7.77, 3.81], [10.19, 9.17, 3.79], [12.59, 10.56, 3.76], [0.75, 3.67, 3.8], [3.06, 5.01, 3.78], [1.89, 8.53, 5.87], [4.25, 7.1, 5.88], [4.3, 9.88, 5.9], [4.27, 12.62, 5.93], [6.61, 11.22, 5.89], [4.36, 1.63, 5.85], [9.02, 12.63, 5.85], [11.37, 11.26, 5.87], [11.43, 14.04, 5.9], [4.3, 4.35, 5.89], [6.64, 2.98, 5.9], [6.72, 5.73, 5.94], [9.06, 4.36, 5.93], [13.72, 15.39, 5.94], [11.48, 5.74, 5.96], [6.65, 8.46, 5.91], [8.99, 7.08, 5.96], [9.06, 9.85, 5.9], [11.41, 8.49, 5.91], [1.89, 2.93, 5.91], [1.94, 5.74, 5.88], [4.3, 8.49, 7.99], [4.34, 5.76, 8.0], [6.61, 7.1, 8.1], [6.63, 12.64, 7.95], [6.71, 9.88, 8.01], [9.04, 11.23, 7.96], [11.4, 12.64, 8.06], [11.44, 9.93, 7.99], [1.87, 7.13, 7.94], [6.66, 4.36, 8.14], [9.09, 13.99, 7.98], [11.34, 15.36, 8.09], [11.47, 4.37, 8.16], [1.96, 9.89, 8.05], [4.26, 11.2, 8.06], [9.04, 8.5, 8.09], [9.09, 5.76, 8.11], [11.36, 7.12, 8.04], [1.96, 4.32, 8.0], [1.99, 1.59, 8.11], [4.3, 2.97, 8.03], [3.02, 6.42, 10.02], [5.21, 5.18, 10.32], [5.53, 7.97, 10.22], [5.56, 10.59, 10.11], [7.87, 9.18, 10.34], [7.88, 11.93, 9.91], [10.24, 10.55, 10.12], [12.55, 9.09, 10.0], [12.39, 12.31, 10.43], [5.61, 2.28, 10.08], [10.07, 13.15, 10.34], [7.89, 3.61, 10.32], [12.7, 14.9, 10.16], [3.07, 9.05, 10.14], [3.38, 11.9, 10.34], [7.81, 6.31, 10.18], [10.2, 5.14, 10.37], [10.16, 7.91, 10.34], [0.64, 2.33, 10.14], [5.69, 13.27, 10.3], [3.1, 3.36, 10.28], [12.54, 14.08, 12.64], [9.68, 14.38, 12.5], [10.92, 11.74, 12.58], [12.16, 9.1, 12.47], [8.08, 11.93, 12.4], [9.33, 9.3, 12.57], [10.58, 6.68, 12.52], [5.14, 12.13, 12.53], [6.43, 9.49, 12.51], [7.72, 6.96, 12.68], [9.0, 4.34, 12.52], [3.56, 9.84, 12.47], [4.86, 7.08, 12.49], [6.18, 4.51, 12.55], [1.92, 7.36, 12.51], [3.22, 4.79, 12.48], [4.44, 2.15, 12.52], [1.64, 2.36, 12.59], [-0.09, 0.02, 12.54], [11.03, 13.4, 13.74], [8.17, 13.6, 13.68], [9.42, 10.99, 13.71], [10.7, 8.36, 13.75], [6.56, 11.2, 13.67], [7.82, 8.62, 13.76], [9.1, 6.0, 13.76], [3.65, 11.45, 13.73], [4.93, 8.8, 13.68], [6.21, 6.19, 13.73], [7.51, 3.6, 13.75], [2.09, 9.05, 13.7], [3.33, 6.43, 13.71], [4.61, 3.82, 13.68], [12.32, 10.77, 13.72], [1.72, 4.04, 13.7], [2.99, 1.4, 13.73], [0.11, 1.66, 13.74], [12.67, 15.77, 13.76], [11.17, 15.06, 14.96], [5.97, 2.87, 14.92], [9.55, 12.66, 14.92], [10.82, 10.05, 14.94], [6.67, 12.87, 14.91], [7.93, 10.27, 14.93], [9.21, 7.67, 14.99], [1.48, 0.69, 14.95], [5.06, 10.47, 14.92], [6.32, 7.88, 14.97], [7.59, 5.26, 14.96], [2.19, 10.7, 14.96], [3.44, 8.1, 14.92], [4.72, 5.48, 14.93], [12.45, 12.45, 14.96], [1.83, 5.69, 14.93], [3.12, 3.09, 14.94], [12.09, 7.44, 14.95], [10.48, 5.06, 14.96], [9.67, 14.32, 16.2], [4.48, 2.14, 16.2], [8.05, 11.94, 16.2], [9.32, 9.33, 16.23], [5.18, 12.14, 16.21], [6.44, 9.54, 16.23], [7.71, 6.94, 16.24], [-0.01, -0.02, 16.24], [3.57, 9.76, 16.23], [4.82, 7.15, 16.22], [6.09, 4.54, 16.21], [12.56, 14.12, 16.23], [1.96, 7.37, 16.22], [3.21, 4.76, 16.21], [10.94, 11.72, 16.2], [12.21, 9.11, 16.22], [1.6, 2.37, 16.22], [10.6, 6.72, 16.24], [8.99, 4.34, 16.23], [7.49, 3.6, 17.47], [4.59, 3.82, 17.47], [8.18, 13.6, 17.47], [9.44, 10.98, 17.46], [2.98, 1.43, 17.49], [6.56, 11.2, 17.51], [7.81, 8.6, 17.53], [0.11, 1.66, 17.53], [3.68, 11.43, 17.5], [4.95, 8.83, 17.53], [6.2, 6.22, 17.49], [12.68, 15.79, 17.52], [2.06, 9.04, 17.5], [3.34, 6.42, 17.5], [11.06, 13.39, 17.47], [12.33, 10.78, 17.48], [1.72, 4.04, 17.52], [10.72, 8.38, 17.51], [9.1, 6.0, 17.52], [1.76, 5.71, 11.3]], "top_of_the_easiest_route_A": [[10.78, 3.99, 22.34], [1.66, 9.38, 22.08], [3.86, 11.01, 22.12], [1.28, 3.96, 22.32], [1.2, 1.2, 22.13], [3.49, 2.71, 22.09], [6.07, 3.89, 22.26], [8.49, 13.6, 22.07], [10.8, 15.09, 22.11], [3.9, 8.21, 22.34], [3.76, 5.58, 22.23], [6.18, 6.66, 22.09], [8.49, 8.15, 22.32], [8.52, 5.52, 22.1], [10.83, 6.71, 22.5], [6.21, 12.27, 22.3], [6.18, 9.6, 22.48], [8.54, 10.79, 22.1], [10.92, 12.4, 22.26], [10.83, 9.56, 22.09], [1.32, 6.6, 22.24], [5.99, 2.88, 18.67], [3.14, 3.07, 18.7], [6.67, 12.86, 18.7], [7.94, 10.29, 18.73], [1.49, 0.72, 18.71], [5.06, 10.46, 18.77], [6.32, 7.89, 18.76], [10.49, 5.06, 18.76], [2.17, 10.71, 18.74], [3.45, 8.09, 18.72], [4.68, 5.48, 18.72], [11.15, 15.07, 18.68], [12.44, 12.46, 18.71], [1.85, 5.72, 18.75], [9.55, 12.66, 18.68], [10.83, 10.04, 18.68], [12.1, 7.46, 18.77], [9.22, 7.67, 18.74], [7.62, 5.27, 18.7], [6.11, 4.57, 19.76], [3.23, 4.67, 19.95], [4.56, 2.11, 19.88], [8.08, 11.99, 19.93], [1.66, 2.39, 19.91], [5.14, 12.14, 19.87], [6.49, 9.55, 20.03], [10.57, 6.72, 20.02], [0.03, -0.02, 19.91], [3.5, 9.74, 19.92], [4.81, 7.1, 19.93], [8.97, 4.28, 19.94], [12.47, 14.15, 19.89], [1.94, 7.45, 19.95], [9.67, 14.33, 19.91], [10.93, 11.7, 19.77], [12.23, 9.16, 19.92], [9.32, 9.36, 19.87], [7.72, 6.92, 19.89], [12.57, 14.64, 1.52], [3.04, 9.1, 1.64], [3.08, 11.89, 1.62], [0.72, 2.22, 1.72], [5.36, 13.26, 1.6], [3.09, 3.66, 1.62], [5.43, 2.25, 1.51], [10.12, 13.25, 1.58], [7.87, 3.65, 1.58], [3.06, 6.38, 1.68], [5.38, 5.0, 1.59], [5.5, 7.77, 1.69], [7.82, 6.38, 1.61], [10.14, 5.02, 1.69], [10.18, 7.77, 1.72], [5.4, 10.54, 1.7], [7.82, 9.12, 1.71], [7.86, 11.86, 1.64], [10.19, 10.51, 1.6], [12.51, 9.12, 1.68], [12.62, 11.91, 1.59], [3.08, 10.51, 3.79], [3.13, 7.77, 3.78], [5.44, 9.11, 3.81], [3.1, 2.25, 3.74], [5.48, 11.94, 3.8], [7.77, 13.27, 3.71], [10.19, 14.65, 3.73], [10.26, 11.93, 3.73], [12.53, 13.27, 3.73], [5.47, 6.35, 3.77], [5.53, 3.62, 3.7], [7.81, 4.97, 3.76], [10.23, 6.37, 3.82], [10.29, 3.62, 3.75], [0.7, 0.82, 3.82], [7.84, 10.52, 3.79], [7.87, 7.75, 3.8], [10.19, 9.15, 3.78], [12.59, 10.54, 3.77], [0.76, 3.64, 3.79], [3.06, 4.99, 3.77], [1.9, 8.46, 5.89], [4.26, 7.05, 5.9], [4.31, 9.82, 5.93], [4.26, 12.57, 5.94], [6.61, 11.18, 5.89], [4.36, 1.59, 5.85], [9.02, 12.59, 5.84], [11.37, 11.22, 5.87], [11.44, 13.98, 5.89], [4.3, 4.29, 5.85], [6.65, 2.92, 5.87], [6.71, 5.69, 5.91], [9.06, 4.29, 5.9], [13.72, 15.33, 5.94], [11.47, 5.69, 5.95], [6.66, 8.42, 5.92], [9.0, 7.04, 5.93], [9.06, 9.82, 5.9], [11.4, 8.44, 5.89], [1.89, 2.89, 5.9], [1.94, 5.7, 5.88], [4.36, 8.4, 8.09], [4.34, 5.65, 7.95], [6.69, 7.01, 8.09], [6.63, 12.6, 7.96], [6.72, 9.85, 8.01], [9.04, 11.2, 7.96], [11.42, 12.58, 8.06], [11.44, 9.86, 7.96], [1.89, 7.07, 7.99], [6.7, 4.3, 8.06], [9.09, 13.96, 7.98], [11.37, 15.3, 8.08], [11.5, 4.3, 8.15], [1.97, 9.82, 8.06], [4.26, 11.15, 8.07], [9.06, 8.46, 8.09], [9.14, 5.68, 8.0], [11.42, 7.1, 8.03], [1.98, 4.28, 7.99], [2.01, 1.56, 8.1], [4.29, 2.91, 8.01], [2.95, 6.28, 10.13], [5.69, 5.16, 10.2], [6.01, 7.93, 10.34], [5.55, 10.51, 10.14], [7.99, 9.38, 10.38], [7.89, 11.97, 9.92], [10.26, 10.56, 10.1], [12.52, 9.04, 9.94], [12.5, 12.01, 10.36], [5.61, 2.33, 10.09], [10.21, 13.18, 10.31], [7.92, 3.62, 10.29], [12.66, 14.72, 10.16], [3.01, 9.02, 10.2], [3.33, 11.8, 10.36], [8.14, 6.33, 10.13], [10.36, 4.93, 10.41], [10.26, 7.98, 10.35], [0.63, 2.26, 10.13], [5.66, 13.3, 10.3], [2.99, 3.5, 10.37], [12.54, 14.1, 12.68], [9.68, 14.38, 12.47], [10.94, 11.75, 12.56], [12.14, 9.11, 12.4], [8.08, 11.93, 12.4], [9.35, 9.32, 12.58], [10.56, 6.67, 12.5], [5.12, 12.14, 12.53], [6.44, 9.52, 12.55], [7.67, 6.98, 12.62], [8.99, 4.34, 12.52], [3.54, 9.88, 12.5], [4.77, 7.17, 12.55], [6.17, 4.51, 12.57], [1.95, 7.44, 12.52], [3.22, 4.78, 12.58], [4.43, 2.14, 12.52], [1.63, 2.38, 12.58], [-0.08, 0.02, 12.58], [11.03, 13.4, 13.74], [8.17, 13.6, 13.67], [9.43, 11.0, 13.7], [10.72, 8.36, 13.72], [6.56, 11.22, 13.69], [7.82, 8.62, 13.76], [9.08, 6.01, 13.75], [3.65, 11.46, 13.76], [4.92, 8.84, 13.72], [6.18, 6.22, 13.7], [7.5, 3.6, 13.75], [2.09, 9.06, 13.73], [3.31, 6.45, 13.75], [4.61, 3.82, 13.7], [12.33, 10.78, 13.68], [1.71, 4.06, 13.68], [2.98, 1.42, 13.74], [0.1, 1.67, 13.74], [12.66, 15.79, 13.77], [11.16, 15.07, 14.97], [5.96, 2.88, 14.91], [9.55, 12.67, 14.91], [10.83, 10.06, 14.92], [6.67, 12.87, 14.91], [7.93, 10.28, 14.94], [9.21, 7.68, 14.96], [1.48, 0.71, 14.96], [5.06, 10.49, 14.94], [6.32, 7.88, 14.98], [7.58, 5.29, 14.95], [2.19, 10.71, 14.98], [3.43, 8.11, 14.95], [4.72, 5.49, 14.94], [12.44, 12.45, 14.96], [1.82, 5.71, 14.93], [3.1, 3.1, 14.95], [12.1, 7.46, 14.94], [10.47, 5.07, 14.96], [9.66, 14.33, 16.2], [4.48, 2.14, 16.2], [8.05, 11.94, 16.2], [9.32, 9.33, 16.22], [5.18, 12.16, 16.22], [6.44, 9.55, 16.23], [7.72, 6.95, 16.24], [-0.02, -0.0, 16.24], [3.57, 9.77, 16.24], [4.82, 7.16, 16.23], [6.09, 4.55, 16.21], [12.56, 14.12, 16.23], [1.95, 7.38, 16.23], [3.2, 4.77, 16.22], [10.93, 11.72, 16.2], [12.21, 9.12, 16.22], [1.6, 2.38, 16.23], [10.6, 6.73, 16.24], [8.98, 4.34, 16.23], [7.49, 3.61, 17.46], [4.59, 3.83, 17.47], [8.18, 13.6, 17.47], [9.44, 10.98, 17.46], [2.98, 1.43, 17.49], [6.56, 11.21, 17.51], [7.82, 8.6, 17.52], [0.11, 1.66, 17.53], [3.68, 11.44, 17.5], [4.95, 8.83, 17.53], [6.2, 6.22, 17.49], [12.68, 15.79, 17.52], [2.05, 9.04, 17.5], [3.34, 6.42, 17.51], [11.06, 13.39, 17.47], [12.33, 10.78, 17.48], [1.72, 4.05, 17.52], [10.72, 8.39, 17.51], [9.1, 6.0, 17.52], [4.75, 6.67, 10.55]]}, "notes_on_the_results": {"doubts": ["For N as an interstitial, at the interface: in r²SCAN and RPBE, the cell without the defect is magnetic, which may be an artefact.", "For N as an interstitial, at the interface: the final single point at its lowest form is magnetic, which lowers it by 0.24 eV in r²SCAN and 0.05 eV in RPBE, and it wasn't relaxed in that state.", "For N as an interstitial, at the interface: the final single point at its highest point along [110] is magnetic, which lowers it by 0.24 eV in r²SCAN and 0.05 eV in RPBE, and it wasn't relaxed in that state.", "For N as an interstitial, at the interface: the final single point at its highest point along the normal to [110] is magnetic, which lowers it by 0.24 eV in r²SCAN and 0.05 eV in RPBE, and it wasn't relaxed in that state."]}, "run_times": ["search for forms and paths on the learned potential PET-MAD (260 atoms): 19,781 s on 16 vCPUs (AMD EPYC).", "r²SCAN relaxations of forms, paths and saddles in the DFT code, 12 runs (260 atoms): 23 to 274 s each on one H100.", "force constants on the learned potential PET-MAD, from which DFT's optimiser starts, 9 runs (260 atoms): 98 to 403 s each on 8 vCPUs (AMD EPYC, Intel Xeon).", "search for forms and paths on the learned potential PET-MAD, 21 runs (97 to 260 atoms): 2 to 1,596 s each on 8 vCPUs (AMD EPYC, Intel Xeon).", "r²SCAN single point, with a search for lower electronic states, in the DFT code, 11 runs (260 atoms): 140 to 204 s each on one H100.", "PBEsol stresses of the perfect crystal, for its lattice, in the DFT code (6 atoms): 76 s on 16 vCPUs (AMD EPYC).", "PBEsol single point, with a search for lower electronic states, in the DFT code, 2 runs (260 atoms): 143 to 157 s each on one H100.", "RPBE stresses of the perfect crystal, for its lattice, in the DFT code (6 atoms): 59 s on 16 vCPUs (AMD EPYC).", "RPBE single point, with a search for lower electronic states, in the DFT code, 2 runs (260 atoms): 106 to 146 s each on one H100.", "r²SCAN single point, with a search for lower electronic states, in the DFT code (259 atoms): 137 s on one H200.", "PBEsol single point, with a search for lower electronic states, in the DFT code (259 atoms): 158 s on one H200.", "RPBE single point, with a search for lower electronic states, in the DFT code (259 atoms): 99 s on one H200.", "r²SCAN relaxations of forms, paths and saddles in the DFT code, 20 runs (97 atoms): 70 to 2,055 s each on 8 vCPUs (AMD EPYC, Intel Xeon).", "r²SCAN single point, with a search for lower electronic states, in the DFT code, 7 runs (96 to 97 atoms): 402 to 1,442 s each on 8 vCPUs (AMD EPYC, Intel Xeon).", "PBEsol single point, with a search for lower electronic states, in the DFT code, 4 runs (96 to 97 atoms): 216 to 330 s each on 8 vCPUs (AMD EPYC, AMD EPYC 9755, Intel Xeon).", "RPBE single point, with a search for lower electronic states, in the DFT code, 4 runs (96 to 97 atoms): 206 to 350 s each on 8 vCPUs (AMD EPYC, Intel Xeon)."]}